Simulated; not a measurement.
{"formula": "Ba2SnOF6", "space_group": "Cc", "property": "Raman spectrum", "method": {"name": "harmonic modes at Γ, from force constants, Born charges and Raman tensors by perturbation theory in r²SCAN, with Placzek's formula for a powder's areas at 532 nm and 300 K, off resonance", "program": "The DFT code, with our own scripts for the modes, their symmetries and their areas", "known_error": "In our tests on 40 insulators, half of 110 measured Raman lines were met within 1.4%, and nine in ten within 7%; the line of largest area was the one that is measured strongest in 8 of 10 crystals (whose spectra we took from memory), and no efficiency was set against a measured one."}, "notes": ["Strongest means of largest area. Widths aren't calculated, and a narrow line may stand taller.", "Only a few kinds of bond are examined in naming a mode's motion, so it may also stretch others.", "Stability away from Γ wasn't calculated.", "The values leave out spin–orbit coupling.", "The remaining notes are on the crystal's structure and ground state.", "The gap of a halide in r²SCAN is typically 25 to 35% too narrow, by our tests."], "values": {"lines_allowed_by_symmetry": 57, "strongest_line_cm-1": 513, "strongest_line_percent_of_area": 28, "strongest_line_efficiency_1e-9_per_cm_per_sr": 34, "total_efficiency_1e-9_per_cm_per_sr": 120, "lines": [{"frequency_cm-1": 58, "symmetry": "A″", "area_percent_of_strongest": 7, "kinetic_energy_and_motion": "Ba 66%, F 23%"}, {"frequency_cm-1": 71, "symmetry": "A′", "area_percent_of_strongest": 6, "kinetic_energy_and_motion": "Ba 66%, Sn 16%, F 15%"}, {"frequency_cm-1": 76, "symmetry": "A′", "area_percent_of_strongest": 3, "kinetic_energy_and_motion": "Ba 56%, Sn 23%, F 19%"}, {"frequency_cm-1": 83, "symmetry": "A″", "area_percent_of_strongest": "<1", "kinetic_energy_and_motion": "Ba 86%"}, {"frequency_cm-1": 86, "symmetry": "A″", "area_percent_of_strongest": 4, "kinetic_energy_and_motion": "Ba 84%"}, {"frequency_cm-1": 86, "symmetry": "A′", "area_percent_of_strongest": 7, "kinetic_energy_and_motion": "Ba 69%, Sn 17%"}, {"frequency_cm-1": 92, "symmetry": "A″", "area_percent_of_strongest": 2, "kinetic_energy_and_motion": "F 47%, Ba 22%, O 20%"}, {"frequency_cm-1": 93, "symmetry": "A′", "area_percent_of_strongest": 2, "kinetic_energy_and_motion": "Ba 78%, F 17%"}, {"frequency_cm-1": 95, "symmetry": "A″", "area_percent_of_strongest": 4, "kinetic_energy_and_motion": "F 73%, Ba 24%"}, {"frequency_cm-1": 100, "symmetry": "A′", "area_percent_of_strongest": 2, "kinetic_energy_and_motion": "Ba 50%, Sn 28%, F 16%"}, {"frequency_cm-1": 105, "symmetry": "A″", "area_percent_of_strongest": 5, "kinetic_energy_and_motion": "Ba 45%, F 42%"}, {"frequency_cm-1": 117, "symmetry": "A″", "area_percent_of_strongest": 1, "kinetic_energy_and_motion": "Ba 74%, F 16%"}, {"frequency_cm-1": 118, "symmetry": "A′", "area_percent_of_strongest": 1, "kinetic_energy_and_motion": "F 55%, Sn 26%, Ba 19%"}, {"frequency_cm-1": 125, "symmetry": "A″", "area_percent_of_strongest": 4, "kinetic_energy_and_motion": "Ba 51%, F 27%, Sn 18%"}, {"frequency_cm-1": 125, "symmetry": "A′", "area_percent_of_strongest": 6, "kinetic_energy_and_motion": "Ba 69%, F 25%"}, {"frequency_cm-1": 132, "symmetry": "A′", "area_percent_of_strongest": 3, "kinetic_energy_and_motion": "F 52%, Ba 42%"}, {"frequency_cm-1": 142, "symmetry": "A″", "area_percent_of_strongest": "<1", "kinetic_energy_and_motion": "F 51%, Ba 26%, Sn 21%"}, {"frequency_cm-1": 147, "symmetry": "A′", "area_percent_of_strongest": 9, "kinetic_energy_and_motion": "F 86%"}, {"frequency_cm-1": 151, "symmetry": "A″", "area_percent_of_strongest": "<1", "kinetic_energy_and_motion": "F 72%, Ba 24%"}, {"frequency_cm-1": 153, "symmetry": "A″", "area_percent_of_strongest": 3, "kinetic_energy_and_motion": "F 80%"}, {"frequency_cm-1": 154, "symmetry": "A′", "area_percent_of_strongest": 2, "kinetic_energy_and_motion": "F 84%"}, {"frequency_cm-1": 167, "symmetry": "A′", "area_percent_of_strongest": 7, "kinetic_energy_and_motion": "F 87%"}, {"frequency_cm-1": 171, "symmetry": "A″", "area_percent_of_strongest": 7, "kinetic_energy_and_motion": "F 73%"}, {"frequency_cm-1": 177, "symmetry": "A′", "area_percent_of_strongest": 5, "kinetic_energy_and_motion": "F 86%"}, {"frequency_cm-1": 186, "symmetry": "A″", "area_percent_of_strongest": 6, "kinetic_energy_and_motion": "F 89%"}, {"frequency_cm-1": 191, "symmetry": "A′", "area_percent_of_strongest": 24, "kinetic_energy_and_motion": "F 83%"}, {"frequency_cm-1": 193, "symmetry": "A′", "area_percent_of_strongest": 4, "kinetic_energy_and_motion": "F 85%"}, {"frequency_cm-1": 195, "symmetry": "A″", "area_percent_of_strongest": 7, "kinetic_energy_and_motion": "F 93%"}, {"frequency_cm-1": 198, "symmetry": "A″", "area_percent_of_strongest": 2, "kinetic_energy_and_motion": "F 79%, Sn 15%"}, {"frequency_cm-1": 201, "symmetry": "A′", "area_percent_of_strongest": 3, "kinetic_energy_and_motion": "F 86%"}, {"frequency_cm-1": 207, "symmetry": "A″", "area_percent_of_strongest": 1, "kinetic_energy_and_motion": "F 87%"}, {"frequency_cm-1": 210, "symmetry": "A′", "area_percent_of_strongest": 3, "kinetic_energy_and_motion": "F 95%"}, {"frequency_cm-1": 213, "symmetry": "A″", "area_percent_of_strongest": 1, "kinetic_energy_and_motion": "F 93%"}, {"frequency_cm-1": 216, "symmetry": "A′", "area_percent_of_strongest": 5, "kinetic_energy_and_motion": "F 91%"}, {"frequency_cm-1": 220, "symmetry": "A′", "area_percent_of_strongest": 6, "kinetic_energy_and_motion": "F 91%"}, {"frequency_cm-1": 234, "symmetry": "A″", "area_percent_of_strongest": 7, "kinetic_energy_and_motion": "F 84%"}, {"frequency_cm-1": 241, "symmetry": "A″", "area_percent_of_strongest": 2, "kinetic_energy_and_motion": "F 84%"}, {"frequency_cm-1": 242, "symmetry": "A′", "area_percent_of_strongest": 3, "kinetic_energy_and_motion": "F 85%"}, {"frequency_cm-1": 253, "symmetry": "A′", "area_percent_of_strongest": 5, "kinetic_energy_and_motion": "F 93%"}, {"frequency_cm-1": 275, "symmetry": "A″", "area_percent_of_strongest": 8, "kinetic_energy_and_motion": "F 89%"}, {"frequency_cm-1": 295, "symmetry": "A′", "area_percent_of_strongest": 1, "kinetic_energy_and_motion": "F 45%, O 39%"}, {"frequency_cm-1": 306, "symmetry": "A″", "area_percent_of_strongest": 4, "kinetic_energy_and_motion": "F 64%, O 19%, Sn 16%"}, {"frequency_cm-1": 312, "symmetry": "A″", "area_percent_of_strongest": 6, "kinetic_energy_and_motion": "F 66%, Sn 21%"}, {"frequency_cm-1": 319, "symmetry": "A′", "area_percent_of_strongest": 1, "kinetic_energy_and_motion": "F 75%, O 20%"}, {"frequency_cm-1": 343, "symmetry": "A″", "area_percent_of_strongest": "<1", "kinetic_energy_and_motion": "F 70%, O 27%"}, {"frequency_cm-1": 405, "symmetry": "A′", "area_percent_of_strongest": 3, "kinetic_energy_and_motion": "F 96%; stretches Sn–F"}, {"frequency_cm-1": 407, "symmetry": "A″", "area_percent_of_strongest": 2, "kinetic_energy_and_motion": "F 93%; stretches Sn–F"}, {"frequency_cm-1": 426, "symmetry": "A′", "area_percent_of_strongest": 27, "kinetic_energy_and_motion": "O 83%, F 17%"}, {"frequency_cm-1": 442, "symmetry": "A″", "area_percent_of_strongest": 1, "kinetic_energy_and_motion": "F 94%; stretches Sn–F"}, {"frequency_cm-1": 468, "symmetry": "A′", "area_percent_of_strongest": 9, "kinetic_energy_and_motion": "F 83%, Sn 16%; stretches Sn–F"}, {"frequency_cm-1": 469, "symmetry": "A″", "area_percent_of_strongest": 3, "kinetic_energy_and_motion": "F 50%, Sn 27%, O 23%; stretches Sn–F"}, {"frequency_cm-1": 487, "symmetry": "A′", "area_percent_of_strongest": 5, "kinetic_energy_and_motion": "F 81%, Sn 18%; stretches Sn–F"}, {"frequency_cm-1": 488, "symmetry": "A″", "area_percent_of_strongest": 1, "kinetic_energy_and_motion": "F 46%, O 35%, Sn 20%; stretches Sn–F"}, {"frequency_cm-1": 493, "symmetry": "A″", "area_percent_of_strongest": 5, "kinetic_energy_and_motion": "F 75%, Sn 15%; stretches Sn–F"}, {"frequency_cm-1": 513, "symmetry": "A′", "area_percent_of_strongest": 100, "kinetic_energy_and_motion": "F 96%; stretches Sn–F"}, {"frequency_cm-1": 793, "symmetry": "A″", "area_percent_of_strongest": 3, "kinetic_energy_and_motion": "O 95%; stretches Sn–O"}, {"frequency_cm-1": 799, "symmetry": "A′", "area_percent_of_strongest": "<1", "kinetic_energy_and_motion": "O 90%; stretches Sn–O"}], "optical_modes_by_where_symmetry_allows_them": {"Raman and infrared": "28A′ + 29A″"}, "mean_electronic_permittivity": 2.52}, "structure": {"cell": {"a": 11.584, "b": 9.526, "c": 7.206, "beta": 126.39}, "sites": [["Ba", "4a", 0, 0.1172, 0], ["Ba", "4a", 0.2077, 0.3252, 0.6569], ["Sn", "4a", 0.3835, 0.0018, 0.5587], ["O", "4a", 0.3818, 0.0805, 0.8071], ["F", "4a", 0.0113, 0.1416, 0.379], ["F", "4a", 0.0715, 0.4003, 0.1879], ["F", "4a", 0.1883, 0.0905, 0.8976], ["F", "4a", 0.2838, 0.1834, 0.3826], ["F", "4a", 0.3218, 0.4603, 0.0492], ["F", "4a", 0.4918, 0.1723, 0.2355]], "relaxed_in": "r²SCAN", "starting_structure": "a guess, made by putting other elements into another crystal's structure, and relaxing or resizing it with learned potentials"}, "ground_state": {"method": "r²SCAN", "program": "dft", "energy_above_hull_meV_per_atom": 4, "magnetic_order": "none"}, "notes_on_the_results": {"notes": ["In the vibration at 513 cm⁻¹, with the largest move of an atom taken as 0.1 Å, the first-order changes of length include +0.04 to +0.11 Å for Sn–F (2.01 to 2.05 Å long, and changing most at 2.01), −0.08 to 0.00 Å for Ba–F (2.62 to 3.13 Å long, and changing most at 2.73) and −0.03 to 0.00 Å for Ba–O (2.84 to 3.18 Å long, and changing most at 2.84).", "For the three strongest lines, the sites with at least 15% of the kinetic energy are: F6 (45%), F2 (24%) and F3 (18%) in the A′ line at 513 cm⁻¹; O (83%) in the A′ line at 426 cm⁻¹; F6 (26%), F4 (19%) and F5 (19%) in the A′ line at 191 cm⁻¹. An element's sites are numbered in the structure's order.", "Polar modes are given at their transverse frequencies, with only the Raman area that is scattered within about 15 cm⁻¹ of those. Their longitudinal and oblique waves scatter at other frequencies, up to 832 cm⁻¹, and are left out of the lines, the total and the shares."]}, "run_times": {"this_property": ["r²SCAN DFPT Γ-point phonons, permittivity and Born charges with their ground state (20 atoms, 32 k-points, further k-points of its own for the field's response): 51 s on 16 vCPUs (AMD EPYC).", "r²SCAN DFPT Raman tensors and χ⁽²⁾ with their ground state (20 atoms, 3×3×3 k-mesh, further k-points of its own for the field's response): 87 s on 16 vCPUs (Intel Xeon).", "Together these used 37 vCPU-minutes."]}}